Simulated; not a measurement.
{"formula": "LiLuF4", "space_group": "I4_1/a", "property": "relaxed structure and ground state", "method": {"name": "AM05", "program": "VASP 6.6.1", "in_general": "The crystal is relaxed with density functional theory in VASP, a plane-wave PAW code, using AM05, a GGA functional, with spin. DFT starts from a learned potential's guess (PET-MAD or PET-OMat) where that lies near the starting structure, and from the starting structure too where the guess goes far. A few collinear magnetic orders are tried wherever a moment survives, and the relaxation keeps the starting symmetry unless such an order lowers it. All this is at 0 K, for perfectly ordered crystals, without zero-point energy, spin–orbit coupling, a Hubbard U or long-range dispersion forces. VASP gives the energies, forces and stresses, and our own optimiser moves the atoms and the cell, with the stress corrected for the finite cutoff."}, "values": {"volume_Å3_per_atom": 11.69, "density_g_per_cm3": 6.11, "band_gap_eV": 7.35, "least_direct_gap_eV": 7.41, "magnetic_order": "none"}, "structure": {"origin_choice": 2, "cell": {"a": 5.158, "c": 10.542}, "sites": [["Li", "4a", 0, 0.25, 0.125], ["Lu", "4b", 0, 0.25, 0.625], ["F", "16f", 0.1681, 0.035, 0.7941]], "relaxed_in": "AM05", "starting_structure": "a guess, made by putting other elements into another crystal's structure, and relaxing or resizing it with learned potentials", "before_relaxation": {"space_group": "I4_1/a", "origin_choice": 2, "cell": {"a": 5.132, "c": 10.507}, "sites": [["Li", "4a", 0, 0.25, 0.125], ["Lu", "4b", 0, 0.25, 0.625], ["F", "16f", 0.1673, 0.0328, 0.7937]]}}, "notes_on_the_results": {"notes": ["Relaxed LiLuF₄: space group I4_1/a, 12 atoms in the primitive cell, 11.69 Å³ per atom, 6.11 g/cm³", "Neighbours: Li has 4 F at 1.91 Å [LiF₄ tetrahedron, angles 102 to 127°]. Lu has 8 F (4 at 2.21 and 4 at 2.27 Å) [LuF₈ triangular dodecahedron]. F has 1 Li at 1.91 Å and 2 Lu at 2.21 and 2.27 Å. The shortest Li–Lu distance is 3.65 Å, Li–Li 3.69 Å and Lu–Lu 3.69 Å.", "Elemental F couldn't be calculated in AM05, so there is no formation energy.", "Magnetism: no moments survive from a start with parallel spins.", "Band gap (AM05): 7.35 eV, indirect, from a point near k = (0.28, 0.22, 0.89) to Γ. The least direct gap is 7.41 eV, at Γ. Here k is in the reciprocal axes of the conventional cell."]}, "run_times": {"this_calculation": ["The learned potential PET-MAD, first guess at the structure, which DFT may not use (12 atoms): 15 s on 4 vCPUs (Intel Xeon).", "VASP, AM05 single point, 2 runs (12 atoms): 39 s (32 k-points, spin-polarised, light settings) and 64 s (128 k-points) on 16 vCPUs (AMD EPYC).", "The learned potential PET-OMat, finite-difference Hessian to precondition DFT's relaxation (12 atoms): 10 s on 4 vCPUs (Intel Xeon).", "VASP, AM05 relaxation (12 atoms, 32 k-points, 3 steps): 60 s on 16 vCPUs (Intel Xeon).", "VASP, AM05 single point with band energies (12 atoms, 75 k-points, bands at 99 k-points): 96 s on 16 vCPUs (AMD EPYC).", "Together these used 71 vCPU-minutes."]}}